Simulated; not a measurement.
{"film": "amorphous In–Ga–Zn oxide (In:Ga:Zn = 3:1:2)", "defect": "an added O₂ molecule", "series": "O₂ molecules in amorphous In–Ga–Zn oxide (In:Ga:Zn = 3:1:2), from site to site", "method": "Plane-wave PAW DFT in our DFT code, at the one k-point (¼, ¼, ¼) and at the film's own fixed lattice. r²SCAN found the structures, with the middle of a smooth cutoff at 330 eV in the searches and then at 540 eV. HSE06, DD-PBE0 and HISS are single points at those structures, at 510 eV. DD-PBE0 has 1/ε∞ = 0.26 of exact exchange, by the film's calculated ε∞, and HISS is a double range-separated hybrid. An even number of electrons was relaxed without spin, and then tested for a lower magnetic state in r²SCAN, but not in the hybrids. \"HSE06, relaxed\" is no single point, but has each structure converged again in HSE06. At each charge DFT relaxed starting structures about the site. Where a first round of those gave a form of the wanted sort, with an even number of electrons, a learned potential proposed more. The lowest form of that sort was taken, which needn't be the lowest in the cell. Where hops were searched, it then settled, step by step, into any lower minimum that it reaches with its charge kept, either over less than 0.2 eV or, if that minimum is no hop away, by a way no higher than its lowest hop. The film wasn't annealed about it. The two added O stay bonded: as a molecule at 0, a superoxide at −1 and a peroxide at −2. Unlike other even forms, the molecule was relaxed with spin, as a triplet, and has to keep at least 1.4 of its spin of 2 on its own atoms. Two separate added O may lie lower, and so may the charge −4, as two oxide ions. The first starts lay within about 3.5 Å of the chosen O, and were followed wherever they relaxed to. No dispersion correction was added, which would lower a molecule's energy in the film. Its turning and rattling are treated as harmonic vibrations, which is crude in a wide void. A hop moves the defect by over 1.5 Å, or changes which anions are bonded to each other. It keeps its charge all the way, and in r²SCAN has a barrier back of at least 0.15 eV. Ways on which the charge leaves for a band weren't aimed at, and don't count. A hop may only cross the void that it's in, and leaving that can take several times as much, so the lowest doesn't show how mobile it is. It starts beside its cell's widest void, so the barriers to leaving that are probably higher than those between narrower places. Only the triplet's moves to other voids were aimed at, and at most sites only to those in which the molecule has at least 1.6 of its spin. That shuts out narrow voids, and any where it shares its spin with the film's O. A way counts if it keeps 1.4 at every minimum, though it may have less at a saddle. Splitting, or bonding to the film's O as a singlet, may be easier. A hop's barrier is r²SCAN's highest saddle over the start, with no zero-point energy or correction for images. Where it has several, those within 0.1 eV of that one were tested too, and some lower ones, as where its prefactor is large. Its rate adds the waiting time over any of them that lengthens the wait by a quarter or more in some method. An untested one may still be the slowest. A rate is along that one way, and counts no time in any minimum but the start. A hop's end may fall further. A single hop may be undone, so these aren't the activation energies of diffusion. Climbing-image nudged elastic bands (NEBs) ran towards the likeliest neighbouring minima. A saddle was sought at each hump, and any that converged was relaxed down both sides, until saddles, or NEBs with no hump, joined the two ends, or a few rounds had run. The lowest hops found are given, with each sort of end in turn. Rates are from harmonic transition-state theory with quantum modes and no thermal expansion, times Skodje and Truhlar's tunnelling factor for a parabolic barrier. A prefactor is one saddle's rate divided by exp(−barrier/kT), so it includes the zero-point energy, which the barrier leaves out. Every method's rate has r²SCAN's prefactor, in which any other mode within 15 cm⁻¹ of zero counts as 15. The modes are the whole cell's, at the lower cutoff. Structures and charges are r²SCAN's. A way that was still unjoined after a few rounds of NEBs was dropped, unless those put it under every joined hop, in which case more were run. In, Ga and Zn count as bonded to O, F or N within 2.65, 2.35 and 2.5 Å, and to Cl within 0.35 more. Two anions are bonded within 2.1 Å, or 2.3 with Cl. A metal's count of O leaves out an added O₂. Its bond to O is broken or made if it passes that length by 0.15 Å on both sides.", "film's_making": "The film is modelled by 7 cubic, periodic and stoichiometric cells of 168 atoms, with no surface and no hydrogen of their own. A learned potential cooled each from a melt, at 10 K/ps from 1,900 to 700 K, at no pressure. 1 more of this film's cells was dropped for beginning to crystallise. r²SCAN relaxed the cells to zero pressure, though a cube keeps a shear stress of about 1 GPa, and aged them: it put a vacancy (neutral, and +2) or a proton at each O, or a hydride beside each metal atom, relaxed, undid that and relaxed again, and kept any form that was over 0.04 eV lower with no O–O or metal–metal bond. A wider search can still find lower ones. A sputtered or ALD film isn't made so, and its structure may differ.", "known_errors": "At 14 sites of seven such defects in two compositions, r²SCAN's search was repeated with about twice the starts and paths. Two, of F and Cl in an O's place, found lower starts and hadn't ended. Of the others' 14 lowest barriers, eight stayed within 0.05 eV, and six fell, by 3 to 23%, so a lower hop is often missed. Converged again in cells four times as large, in r²SCAN at the lower cutoff, 13 barriers moved by 0.06 eV (root mean square; 4% of their mean), and one of them by about 20%. Another, which moves 26 atoms, didn't converge there. At the same structures, 94 r²SCAN barriers, none of them O₂'s, differed in VASP by 0.05 eV (root mean square; 4% of their mean), and the oxide ion's by 9%. Against the RPA at the same structures, 131 barriers of F, Cl, N₂ and the oxide ion differed by 8% in r²SCAN, 4% in HSE06, 5% in DD-PBE0 and 14% in HISS (root mean squares, over their mean of 1.3 eV). These defects' prefactors weren't tested, and nor was the harmonic approximation.", "lab_check": "We know of no measured barrier or rate that is surely this defect's, so these values are unchecked.", "cell": {"atoms": "In36 Ga12 Zn24 O96", "side_Å": 13.04, "film's_density_g/cm³": 6.19}, "site": "cell 3, site 96, an O that was chosen beside its cell's widest void, though its defect then led to a lower form of the cell", "charges": [{"charge": "0", "start": {"it_is": "a triplet O₂ molecule", "bonds": ["O–O at 1.206 Å"], "its_anions": [{"atom": "O", "its_metals_(and_how_many_O_each_has)": "none", "Bader_charge_e": -0.01, "spin": 0.98}, {"atom": "O", "its_metals_(and_how_many_O_each_has)": "none", "Bader_charge_e": -0.06, "spin": 0.92}]}, "search": "12 relaxations at neighbouring places, 2 NEBs and 2 saddles, some of which may be the same", "hops": [{"hop": "O₂ moves to another place", "its_move_Å": 5.39, "saddles_on_the_way": 1, "film's_change": {"furthest_move": "O by 5.97 Å", "move_over_0.5_Å": "3 O, 1 In and 2 Zn", "bonds_broken": "1 In–O and 2 Zn–O", "bonds_made": "1 In–O and 1 Zn–O"}, "saddle": {"its_unstable_mode_moves_most": "O", "bonds": ["O–O at 1.229 Å"], "its_anions": [{"atom": "O", "its_metals_(and_how_many_O_each_has)": "Zn at 2.34 Å (4 O)", "Bader_charge_e": -0.12, "spin": 0.85}, {"atom": "O", "its_metals_(and_how_many_O_each_has)": "Zn at 2.47 Å (4 O)", "Bader_charge_e": -0.06, "spin": 0.9}], "moving_O's_metals": "Zn at 2.34 Å (4 O)", "atoms_within_3.5_Å_of_the_moving_O_xyz": "O 0.00 0.00 0.00; O 0.25 -1.04 -0.61; Zn 2.21 0.46 -0.60; O 0.86 1.25 -1.87; O -0.28 -1.79 1.67; Ga -1.89 -1.26 1.01; O -2.35 -0.92 -0.76; O 2.52 0.27 1.36; In -0.84 0.46 -2.79; In 1.24 -0.88 2.68; O -2.51 0.03 2.23; O 2.73 -1.19 -1.65", "imaginary_wavenumber_cm⁻¹": 104}, "end": {"it_is": "a triplet O₂ molecule", "bonds": ["O–O at 1.224 Å"], "its_anions": [{"atom": "O", "its_metals_(and_how_many_O_each_has)": "none", "Bader_charge_e": 0.0, "spin": 0.99}, {"atom": "O", "its_metals_(and_how_many_O_each_has)": "none", "Bader_charge_e": -0.19, "spin": 0.74}]}, "end_over_the_start_eV": {"r²SCAN": 1.83, "HSE06": 1.98, "DD-PBE0": 1.97, "HISS": 1.95, "HSE06, relaxed": 1.95}, "barrier_eV": {"r²SCAN": 2.76, "HSE06": 2.9, "DD-PBE0": 2.89, "HISS": 2.88, "HSE06, relaxed": 2.86}, "barrier's_range_across_methods": {"eV": 0.15, "percent_of_their_mean": 5}, "zero-point_change_eV": 0.06, "rates": {"100 °C": {"prefactor_THz": 0.22, "log10_of_the_rate_per_second": {"r²SCAN": -25.9, "HSE06": -27.8, "DD-PBE0": -27.7, "HISS": -27.6, "HSE06, relaxed": -27.3}, "range_in_decades": 2.0}, "250 °C": {"prefactor_THz": 0.27, "log10_of_the_rate_per_second": {"r²SCAN": -15.1, "HSE06": -16.5, "DD-PBE0": -16.4, "HISS": -16.3, "HSE06, relaxed": -16.1}, "range_in_decades": 1.4}, "400 °C": {"prefactor_THz": 0.3, "log10_of_the_rate_per_second": {"r²SCAN": -9.2, "HSE06": -10.2, "DD-PBE0": -10.2, "HISS": -10.1, "HSE06, relaxed": -9.9}, "range_in_decades": 1.1}}}], "notes": ["In r²SCAN, HSE06, DD-PBE0 and HISS, another charge's lowest form lies under the top of every hop that was found, so it may sooner change its charge in a film that has free electrons. Doing so in place may take more."]}], "note_on_the_runs": "A run of rough relaxations has up to four, with the time of all and the steps of the longest.", "run_times": ["rough r²SCAN relaxations of a search, in our DFT code, 9 runs (170 atoms): 1,026 to 3,693 s each on 8 vCPUs (AMD EPYC, Intel Xeon).", "rough r²SCAN bands, with their saddles and descents, in our DFT code, 9 runs (170 atoms): 348 to 20,286 s each on 8 vCPUs (AMD EPYC, Intel Xeon).", "r²SCAN saddle search and single point, in our DFT code (170 atoms): 413 s on 16 vCPUs (AMD EPYC).", "single points in HSE06, DD-PBE0, HISS, with the search for lower states, in our DFT code, 2 runs (170 atoms): 292 to 354 s each on one H100.", "HSE06 saddle search and single point, in our DFT code (170 atoms): 130 s on one H100.", "r²SCAN relaxation and single point, in our DFT code (170 atoms): 1,151 s on 16 vCPUs (Intel Xeon).", "HSE06 relaxation and single point, in our DFT code (170 atoms): 66 s on one H100.", "the whole cell's rough r²SCAN force constants, by finite differences, in our DFT code, 2 runs (170 atoms): 324 to 410 s each on one H100."]}